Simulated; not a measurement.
{"formula": "KSrAsO4", "space_group": "P2_12_12_1", "property": "effective masses", "method": {"name": "r²SCAN without spin–orbit coupling or phonons, as the bare bands' conductivity masses, averaged over each edge's carriers at 300 K", "program": "The DFT code and BoltzTraP2 26.3.1", "known_error": "We have no test on bands as narrow as its holes', whose masses depend strongly on the functional, and whose real carriers often hop as small polarons, while in our tests the electrons' masses of 12 semiconductors were 8% off HSE06's."}, "notes": ["A carrier's mass is the harmonic mean over directions.", "The distance to the next band is the least at one k-point, among the states within 0.1 eV of the edge.", "The remaining notes are on the crystal's structure and ground state.", "The gap in r²SCAN is typically 20 to 30% too narrow, by our tests."], "structure": {"cell": {"a": 5.811, "b": 7.455, "c": 9.893}, "sites": [["K", "4a", 0.0135, 0.0892, 0.4211], ["Sr", "4a", 0.0192, 0.2493, 0.7989], ["As", "4a", 0.0162, 0.5261, 0.4166], ["O", "4a", 0.005, 0.4293, 0.5718], ["O", "4a", 0.0714, 0.7463, 0.4379], ["O", "4a", 0.233, 0.9863, 0.1669], ["O", "4a", 0.2411, 0.4437, 0.3272]], "relaxed_in": "r²SCAN", "starting_structure": "a guess, made by putting other elements into another crystal's structure, and relaxing or resizing it with learned potentials"}, "values": {"electron_mass_mₑ": 0.47, "electron_masses_by_direction_mₑ": {"along a": 0.45, "along c": 0.47, "along b": 0.49}, "electron_density_of_states_mass_mₑ": 0.46, "effective_density_of_conduction_states_at_300_K_per_cm3": 7.9e+18, "conduction_bottom_at": "Γ", "distance_to_the_next_conduction_band_eV": 1.25, "hole_mass_mₑ": 10, "hole_masses_by_direction_mₑ": {"along a": 7.8, "along c": 11, "along b": 12}, "hole_density_of_states_mass_mₑ": 12, "effective_density_of_valence_states_at_300_K_per_cm3": 1e+21, "valence_top_at": "Γ", "distance_to_the_next_valence_band_eV": 0.0}, "ground_state": {"method": "r²SCAN", "program": "dft", "energy_above_hull_meV_per_atom": 0, "magnetic_order": "none"}, "run_times": {"this_property": ["r²SCAN single point with band energies, 6 runs (28 atoms, 24 k-points): from 21 s (bands at 111 k-points) to 3.0 min (bands at 320 k-points) on 16 vCPUs, summing to 7.2 min.", "r²SCAN single point with band energies (28 atoms, 24 k-points, bands at 1 k-point): 48 s on 4 vCPUs (Intel Xeon).", "BoltzTraP2, band interpolation and Boltzmann transport (28 atoms, 11 bands, 311 irreducible k-points): 9 s on 4 vCPUs (Intel Xeon).", "Together these used 2.0 vCPU-hours."]}}